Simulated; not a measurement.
{"material": "Pm-3m YMg(100) on Pm-3m SrMnO₃(100)", "family": "metals on semiconductors and insulators", "design": {"substrate": "SrMnO3", "film": "YMg", "fit": 1}, "method": "One abrupt interface between two stoichiometric slabs in vacuum, at 0 K, with the film strained to the substrate. Indices are on the axes of each space group's standard setting. Each crystal was relaxed beforehand in r²SCAN+rVV10 in VASP. The learned potential PET-MAD ranked its faces and endings, and with D3 chose the arrangement, and but for magnetic metals and some other magnets set the film's thinning and inner displacements and each slab's far face, which DFT holds as they are. r²SCAN+rVV10 in our DFT code (PAW, 480 eV, dipole correction) relaxed up to 6 Å on each side of the interface, and the same atoms of each slab alone, for up to three pairs of endings. The values are those of the pair with the highest work of separation less the cost of its two cuts, which is the potential's less what the bare slabs gain in DFT. Band edges are those of the unstrained bulk crystals in HSE06, plus any spin–orbit shift from r²SCAN in VASP, lined up by the atoms' potentials in each slab's middle, and followed to the interface along any field there.", "check_against_measurements": {"summary": "The barriers were compared with published measurements on 249 pairs, whatever face was measured and with a pair's two barriers related by its measured gap, and were 0.45 eV off for electrons and 0.53 for holes (root mean square), with the largest misses on wide gaps. Their differences between two substrates under one metal beat predicting none, though for electrons only narrowly without the gaps of over 5 eV, but those between two metals on one substrate didn't: they were 0.44 eV off against 0.38, though 70% of those measured at 0.2 eV or more had the right sign. The works were compared with those of 62 pairs, mostly from liquid drops on ceramics or glass and then raised by 28% (the median by which the solid metals' calculated surface energies exceed their liquids' measured surface tensions), and were 0.76 J/m² too high on average, most of all on nitrides, SiC and diamond, and their differences were worse than predicting none (1.04 against 0.54 J/m²). The dipole is unchecked. Where two metals' barriers were calculated to differ by 0.65 eV or more, the measured difference was typically a third of that, so a ranking of metals is the calculation's, and may not hold in real contacts. The 25 electron barriers that were calculated at 0.6 eV or less, with 1.5 eV or more for holes, were 0.5 eV too low on average. About a fifth of the library was added after this comparison: most of its magnets, ordered alloys and semimetals, every crystal of over 24 atoms, and those with Pr, Nd or a noble gas. Eleven electron barriers with those metals, seven of them Cr's, were then 0.77 eV off, or 0.43 without Cr on BN, which was 2.2 eV too low. Three more were stopped unfinished.", "properties": {"electron barrier": {"bar": "missed, with an error in a change of substrate of 0.63 eV, against a bar of 0.40 and 1.31 for predicting no change", "least_change_taken_as_resolved": "0.65 eV"}, "hole barrier": {"bar": "missed, with an error in a change of substrate of 0.80 eV, against a bar of 0.40 and 1.71 for predicting no change", "least_change_taken_as_resolved": "0.8 eV"}}, "failed": {"a barrier's change between two metals on one substrate": "an error of 0.44 eV, against a bar of 0.40 and 0.38 for predicting no change", "work of separation": "an error in a change of 1.04 J/m², against a bar of 0.45 and 0.54 for predicting no change"}}, "known_limit": "Against measurements of liquid metals on crystals with a gap, this method's works of separation did worse than predicting no change. They are those of ideal, clean faces, and can be many times the measured ones, above all on diamond, SiC and nitrides. Our DFT code often warns that a k-mesh, which is shifted off Γ, lacks the crystal's symmetry. For 107 bulk crystals with that warning, the HSE06 gaps were within 0.1 eV of VASP's. Its effect on the slabs is untested.", "warnings": ["HSE06 can miss a magnet's gap by over 1 eV. It makes those of iron(III)'s and chromium(III)'s oxides too wide, and those of manganese(II)'s compounds too narrow.", "Nothing tests how far the two crystals would react in time, or whether this interface could be grown. Other faces, endings or oxygen contents can give very different values."], "caution": "Some of these results are doubtful; see the notes after them.", "substrate": {"formula": "SrMnO3", "space_group": "Pm-3m", "lattice_lengths_A": [3.789, 3.789, 3.789], "face": "(100)", "cells_in_the_ending": 1, "outer_planes_before_relaxing": "Mn₂O₄, Sr₂O₂ at 1.9 Å", "on_the_relaxed_bare_face": "each element's outermost atom lies at a depth of 0.0 Å for O, 0.1 Å for Mn and 1.8 Å for Sr", "space_group_note": "The group is that without the spins. The cell was relaxed in a magnetic order of lower symmetry.", "hse06_gap_eV": 1.95, "r2scan_rvv10_gap_without_spin_orbit_coupling_eV": 0.97, "spin_orbit_coupling_included": false, "bare_ionisation_energy_eV": 7.91, "bare_electron_affinity_eV": 5.96}, "film": {"formula": "YMg", "space_group": "Pm-3m", "lattice_lengths_A": [3.802, 3.802, 3.802], "face": "(100)", "cells_in_the_ending": 1, "outer_planes_before_relaxing": "Y, Mg at 1.9 Å", "on_the_relaxed_bare_face": "each element's outermost atom lies at a depth of 0.0 Å for Y and 1.8 Å for Mg", "note": "The lattice lengths are the unstrained crystal's, and the bare levels the strained film's.", "bare_work_function_eV": 3.03}, "fit": "2 cells of YMg(100) on 1 of SrMnO₃(100), with [01-1] along [011], in 28.7 Å² and 76 atoms; the film is strained by −0.4% and −0.4% in the plane and +0.5% along its normal", "values": {"electron_barrier_eV": 0.0, "hole_barrier_eV": 1.95, "work_of_separation_J_per_m2": 7.25, "shortest_distance_across_A": 2.23, "interface_dipole_eV": -2.93}, "standard_errors": {"electron_barrier_eV": 0.2, "hole_barrier_eV": 0.2, "interface_dipole_eV": 0.2}, "definitions": {"electron_barrier_eV": "The substrate's conduction edge less the Fermi level.", "hole_barrier_eV": "The Fermi level less the substrate's valence edge.", "work_of_separation_J_per_m2": "The energy to part the interface into two relaxed slabs, with the film still strained.", "shortest_distance_across_A": "The shortest distance between an atom of the substrate and one of the film.", "interface_dipole_eV": "How far joining raises the film's levels against the substrate's, from where a common vacuum level puts them.", "standard_errors": "Rough allowances for tied endings, a field in a slab, charge in r²SCAN's bands or a semimetal's gap on the k-mesh. They aren't statistical, and leave out the method's own error."}, "search": ["the learned potential PET-MAD, with D3's dispersion, relaxed 32 placings of 4 pairs of endings, and has a work of separation of 4.67 J/m² for this one", "SrMnO₃ ends, before relaxing and in one cell of its face, in Mn₂O₄, Sr₂O₂ at 1.9 Å", "YMg ends, before relaxing and in one cell of its face, in Y, Mg at 1.9 Å", "the potential has no spin, and was given Ge in place of Mn"], "other_endings": ["in the same DFT with YMg ending in Mg, Y at 1.9 Å, which ranks 1.18 J/m² behind: electron barrier −0.02 eV, hole barrier 1.97 eV, dipole −2.36 eV and work of separation 6.07 J/m², with a bare work function of 3.58 eV for YMg and Mg–O nearest across (its joined cell's furthest atom, of O, moved 2.97 Å; less sure, for charge in r²SCAN's own bands, a negative barrier, states deep in a bare slab's gap, a rearranged joined cell and the start of a reaction or of mixing)"], "bonding": "shortest distance across 2.23 Å (Y–O, the film's atom first); contacts within 1.17 times their covalent radii and 0.7 Å of both atoms' shortest: Y–O 27.9 per nm² at 2.23–2.24 Å", "magnetism": ["bulk SrMnO₃ is antiferromagnetic, with 2.7 µB on Mn, which came lowest from 4 collinear starts in VASP's r²SCAN before it was relaxed, by 11 meV for each magnetic atom; longer and non-collinear orders weren't tried, and the real crystal's may differ", "in our DFT code's spheres, which differ from VASP's, its magnetic atoms nearest the interface have 3.0 to 3.7 µB on Mn, against 2.3 µB on Mn at the bare face; inside the slab they have 2.3 to 2.4 µB on Mn", "SrMnO₃'s cells are counted as magnetic ones, and its slab's moments needn't cancel", "SrMnO₃'s edges leave out spin–orbit coupling", "with spins started as in the bulk, the joined cell has −1.5 µB, and its parts 0.0"], "moments_of_the_structures_atoms_bohr_magnetons": [-0.0, 0.02, -0.0, -0.02, 2.39, 0.0, 0.0, -2.4, 0.0, 0.0, -0.0, -0.01, -0.0, 0.01, 2.38, 0.0, 0.0, -2.39, 0.0, 0.0, 0.0, -0.0, 0.0, 0.0, 2.37, 0.0, 0.0, -2.41, 0.0, 0.0, -0.0, 0.01, -0.0, -0.0, 2.32, 0.0, 0.0, -2.43, 0.0, 0.0, 0.0, 0.03, 0.0, 0.0, 2.19, 0.02, 0.02, -2.82, 0.02, 0.02, -0.0, 0.13, -0.0, -0.08, 2.95, -0.02, -0.02, -3.69, -0.01, -0.02, -0.01, -0.12, 0.01, 0.04, -0.01, 0.12, 0.03, -0.0, -0.01, -0.12, -0.0, 0.04, 0.02, 0.12, -0.02, -0.0], "structure": {"cell_A": [[5.358, 0.0, 0.0], [0.0, 5.358, 0.0], [0.0, 0.0, 50.4]], "symbols": "Sr O Sr O Mn O O Mn O O Sr O Sr O Mn O O Mn O O Sr O Sr O Mn O O Mn O O Sr O Sr O Mn O O Mn O O Sr O Sr O Mn O O Mn O O Sr O Sr O Mn O O Mn O O Mg Y Mg Y Mg Y Mg Y Mg Y Mg Y Mg Y Mg Y", "substrate_atoms": 60, "positions_from_the_learned_potential_A": [[2.68, 0.0, 7.4], [0.0, 5.36, 7.26], [0.0, 2.68, 7.4], [2.68, 2.68, 7.27], [0.0, 5.36, 9.14], [1.34, 4.02, 9.17], [1.34, 1.34, 9.17], [2.68, 2.68, 9.14], [4.02, 1.34, 9.17], [4.02, 4.02, 9.17], [5.36, 2.68, 11.08], [2.68, 2.68, 11.07], [2.68, 0.0, 11.08], [5.36, 5.36, 11.07], [2.68, 2.68, 12.97], [4.02, 1.34, 12.97], [4.02, 4.02, 12.97], [0.0, 0.0, 12.97], [1.34, 4.02, 12.97], [1.34, 1.34, 12.97], [2.68, -0.0, 14.86], [0.0, 0.0, 14.86], [-0.0, 2.68, 14.86], [2.68, 2.68, 14.86], [0.0, 0.0, 16.76], [1.34, 4.02, 16.76], [1.34, 1.34, 16.76], [2.68, 2.68, 16.76], [4.02, 1.34, 16.76], [4.02, 4.02, 16.76], [-0.0, 2.68, 18.65], [2.68, 2.68, 18.65], [2.68, -0.0, 18.65], [0.0, 0.0, 18.65], [2.68, 2.68, 20.55], [4.02, 1.34, 20.55], [4.02, 4.02, 20.55], [0.0, 0.0, 20.55], [1.34, 4.02, 20.55], [1.34, 1.34, 20.55], [2.68, -0.0, 22.44], [0.0, 0.0, 22.44], [-0.0, 2.68, 22.44], [2.68, 2.68, 22.44], [5.36, 5.36, 24.33], [1.34, 4.02, 24.37], [1.34, 1.34, 24.37], [2.68, 2.68, 24.33], [4.02, 1.34, 24.37], [4.02, 4.02, 24.37], [0.0, 2.68, 26.16], [2.67, 2.68, 26.29], [2.68, 0.0, 26.16], [0.01, 5.36, 26.29], [2.68, 2.68, 28.26], [4.02, 1.34, 28.19], [4.03, 4.01, 28.19], [0.0, 5.36, 28.26], [1.35, 4.03, 28.21], [1.34, 1.35, 28.2], [0.0, 0.0, 43.14], [5.36, 2.68, 41.18], [0.0, 0.0, 39.26], [5.36, 2.68, 37.38], [5.36, 0.0, 35.47], [5.36, 2.68, 33.59], [0.0, 0.0, 31.69], [0.0, 2.68, 29.69], [2.68, 2.68, 43.14], [2.68, 0.0, 41.18], [2.68, 2.68, 39.26], [2.68, 0.0, 37.38], [2.68, 2.68, 35.47], [2.68, 0.0, 33.59], [2.68, 2.68, 31.69], [2.69, 0.0, 29.69]], "relaxed_positions_A": [[2.68, 0.0, 7.4], [0.0, 5.36, 7.26], [0.0, 2.68, 7.4], [2.68, 2.68, 7.27], [0.0, 5.36, 9.14], [1.34, 4.02, 9.17], [1.34, 1.34, 9.17], [2.68, 2.68, 9.14], [4.02, 1.34, 9.17], [4.02, 4.02, 9.17], [5.36, 2.68, 11.08], [2.68, 2.68, 11.07], [2.68, 0.0, 11.08], [5.36, 5.36, 11.07], [2.68, 2.68, 12.97], [4.02, 1.34, 12.97], [4.02, 4.02, 12.97], [0.0, 0.0, 12.97], [1.34, 4.02, 12.97], [1.34, 1.34, 12.97], [2.68, 0.0, 14.86], [0.0, 0.0, 14.86], [0.0, 2.68, 14.86], [2.68, 2.68, 14.86], [0.0, 0.0, 16.76], [1.34, 4.02, 16.76], [1.34, 1.34, 16.76], [2.68, 2.68, 16.76], [4.02, 1.34, 16.76], [4.02, 4.02, 16.76], [0.0, 2.68, 18.65], [2.68, 2.68, 18.65], [2.68, 0.0, 18.65], [0.0, 0.0, 18.65], [2.68, 2.68, 20.55], [4.02, 1.34, 20.55], [4.02, 4.02, 20.55], [0.0, 0.0, 20.55], [1.34, 4.02, 20.55], [1.34, 1.34, 20.55], [2.68, 0.0, 22.44], [0.0, 0.0, 22.44], [0.0, 2.68, 22.44], [2.68, 2.68, 22.44], [5.36, 5.36, 24.33], [1.33, 4.03, 24.39], [1.33, 1.33, 24.39], [2.68, 2.68, 24.34], [4.03, 1.33, 24.39], [4.03, 4.03, 24.39], [0.0, 2.68, 26.09], [2.68, 2.67, 26.43], [2.68, -0.0, 26.09], [-0.0, 5.36, 26.27], [2.68, 2.68, 28.42], [3.99, 1.37, 28.87], [4.0, 3.99, 28.85], [-0.0, 5.36, 28.19], [1.37, 3.99, 28.84], [1.37, 1.37, 28.86], [0.0, -0.0, 43.7], [5.36, 2.68, 41.74], [0.0, 0.0, 39.82], [5.36, 2.68, 37.94], [5.36, 0.0, 36.03], [5.36, 2.68, 34.17], [0.0, 0.0, 32.33], [0.0, 2.68, 30.03], [2.68, 2.68, 43.7], [2.68, -0.0, 41.74], [2.68, 2.68, 39.82], [2.68, 0.0, 37.94], [2.68, 2.68, 36.03], [2.68, 0.0, 34.17], [2.68, 2.68, 32.32], [2.68, -0.0, 30.03]], "largest_force_eV_per_A": 0.07}, "notes_on_the_results": {"warnings": ["Alone, the slab of SrMnO₃ has states deep in its gap, as a face that isn't fully reconstructed does. Its bare levels, the dipole and the work may therefore be far from a real surface's, and so may the line-up where the crystals hardly bond.", "The Fermi level has reached r²SCAN's own conduction band, whose carriers hold it back, so the barriers are less sure. The edges are read just behind the relaxed atoms."]}, "run_times": ["structure search with the learned potential PET-MAD and D3 (76 atoms): 178 s on 16 vCPUs (AMD EPYC).", "r²SCAN+rVV10 potentials and edges of a bulk crystal in our DFT code (10 atoms): 9 s on 16 vCPUs (AMD EPYC).", "HSE06 band edges of a bulk crystal in our DFT code (10 atoms): 10 s on 16 vCPUs (AMD EPYC).", "r²SCAN+rVV10 relaxation of a slab in our DFT code, 7 runs (16 to 76 atoms): 21 to 4,116 s each on 16 vCPUs (AMD EPYC, Intel Xeon).", "r²SCAN+rVV10 single point of a slab in our DFT code, 5 runs (16 to 76 atoms): 10 to 882 s each on 16 vCPUs (AMD EPYC, Intel Xeon).", "r²SCAN+rVV10 relaxation of a slab in our DFT code (60 atoms): 822 s on 16 vCPUs (Intel Xeon)."]}